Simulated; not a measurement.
{"series": "Wet etching by HF with H₃PO₄, with 3 further water molecules: Si(NH₂)₃ bound to SiH₃ through a bridge", "what_changes": "the bridge", "about": "These values are gathered from the members' own records, and the series may have further members that aren't given here. A pair of members is compared in the methods that have both. The methods disagree on it if two put it in opposite orders, each by more than any stated margin, and it's otherwise too close to tell if one is within that margin. Signs are counted likewise. A percentage is null where the mean size is within the margin. Agreement between methods doesn't show that they're right.", "quantities": [{"quantity": "the free-energy barrier at 25 °C, in kJ/mol, as the largest rise from the separate reactants, their complex or an intermediate", "methods_and_checks": ["Each cluster is a free molecule, whose name gives the bond that breaks after a dash, or as atoms 1 and 2 of its SMILES, and one step's rate isn't a film's etch rate. The functionals' values are def2-TZVPD single points by PySCF 2.15.1, in SMD water unless another continuum is named, on B3LYP-D4's structures, which a learned potential proposed, and with B3LYP-D4's vibrations. Any CCSD(T) is Psi4 1.11's DLPNO, with MP2's correction to the basis limit and ωB97M-V's solvation. The separate reactants are the cluster alone, and the etchant with its waters, each at 1 mol/L but for water, which is pure. Every method's barrier is along the path whose top is the lowest found by ωB97M-V, though it may start from a minimum beside that path, and every method's highest free energy is on that same path, which needn't be the lowest by the other methods. These calculations missed their check against measurements. ωB97M-V's barriers are 13 kJ/mol (17%) off on average for molecules in water, and order 49 of 53 clearly different pairs rightly, but its differences are about as far off as the measured ones are large. Against films' etch rates it's 27 kJ/mol (30%) off for Si, Ge and their compounds, and 44 (54%) too low for metals' oxides. It orders only 24 of 35 clear pairs of films rightly, and wrongly makes nitride faster than silica in dilute HF, and Ge slower than Si in H₂O₂.", "The etchant's parts start together, and the cost of bringing them together from a dilute bath is left out."]}, {"quantity": "the path's highest free energy above the separate reactants at 25 °C, in kJ/mol", "methods_and_checks": ["Each cluster is a free molecule, whose name gives the bond that breaks after a dash, or as atoms 1 and 2 of its SMILES, and one step's rate isn't a film's etch rate. The functionals' values are def2-TZVPD single points by PySCF 2.15.1, in SMD water unless another continuum is named, on B3LYP-D4's structures, which a learned potential proposed, and with B3LYP-D4's vibrations. Any CCSD(T) is Psi4 1.11's DLPNO, with MP2's correction to the basis limit and ωB97M-V's solvation. The separate reactants are the cluster alone, and the etchant with its waters, each at 1 mol/L but for water, which is pure. Every method's barrier is along the path whose top is the lowest found by ωB97M-V, though it may start from a minimum beside that path, and every method's highest free energy is on that same path, which needn't be the lowest by the other methods. These calculations missed their check against measurements. ωB97M-V's barriers are 13 kJ/mol (17%) off on average for molecules in water, and order 49 of 53 clearly different pairs rightly, but its differences are about as far off as the measured ones are large. Against films' etch rates it's 27 kJ/mol (30%) off for Si, Ge and their compounds, and 44 (54%) too low for metals' oxides. It orders only 24 of 35 clear pairs of films rightly, and wrongly makes nitride faster than silica in dilute HF, and Ge slower than Si in H₂O₂.", "The etchant's parts start together, and the cost of bringing them together from a dilute bath is left out."], "members": [{"member": "Si(NH₂)₃–OSiH₃", "ωB97M-V": 2.5, "PBE0-D3(BJ)": -6.2, "r²SCAN-D4": -10.3, "LC-ωPBE-D3(BJ)": -5.0, "ωB97M-V in C-PCM": 18.1}, {"member": "Si(NH₂)₃–NHSiH₃", "ωB97M-V": 5.8, "PBE0-D3(BJ)": 3.6, "r²SCAN-D4": -1.4, "LC-ωPBE-D3(BJ)": 2.2, "ωB97M-V in C-PCM": 26.4}, {"member": "Si(NH₂)₃–N(SiH₃)₂", "ωB97M-V": 3.9, "PBE0-D3(BJ)": 3.3, "r²SCAN-D4": -1.9, "LC-ωPBE-D3(BJ)": 1.1, "ωB97M-V in C-PCM": 14.5}], "agreement": {"margin": 4.0, "all methods": {"on_each_member's_sign": {"agree": 0, "disagree": 1, "too_close_to_tell": 2}, "on_each_pair's_order": {"agree": 0, "disagree": 0, "too_close_to_tell": 3}}, "PBE0-D3(BJ) against ωB97M-V": {"on_each_member's_sign": {"agree": 0, "disagree": 0, "too_close_to_tell": 3}, "on_each_pair's_order": {"agree": 0, "disagree": 0, "too_close_to_tell": 3}, "mean_difference": -3.83, "mean_absolute_difference_as_percent_of_the_mean_size": 94.3, "mean_absolute_difference_in_changes_between_members_as_percent_of_their_mean_size": null}, "r²SCAN-D4 against ωB97M-V": {"on_each_member's_sign": {"agree": 0, "disagree": 0, "too_close_to_tell": 3}, "on_each_pair's_order": {"agree": 0, "disagree": 0, "too_close_to_tell": 3}, "mean_difference": -8.6, "mean_absolute_difference_as_percent_of_the_mean_size": 211.5, "mean_absolute_difference_in_changes_between_members_as_percent_of_their_mean_size": null}, "LC-ωPBE-D3(BJ) against ωB97M-V": {"on_each_member's_sign": {"agree": 0, "disagree": 0, "too_close_to_tell": 3}, "on_each_pair's_order": {"agree": 0, "disagree": 0, "too_close_to_tell": 3}, "mean_difference": -4.63, "mean_absolute_difference_as_percent_of_the_mean_size": 113.9, "mean_absolute_difference_in_changes_between_members_as_percent_of_their_mean_size": null}, "ωB97M-V in C-PCM against ωB97M-V": {"on_each_member's_sign": {"agree": 1, "disagree": 0, "too_close_to_tell": 2}, "on_each_pair's_order": {"agree": 0, "disagree": 0, "too_close_to_tell": 3}, "mean_difference": 15.6, "mean_absolute_difference_as_percent_of_the_mean_size": 383.6, "mean_absolute_difference_in_changes_between_members_as_percent_of_their_mean_size": null}}}]}